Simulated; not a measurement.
{"property": "segregation of a dopant, solute or vacancy to a planar fault", "host": "RuAl", "host_structure": "B2", "fault": "antiphase boundary on (1 1 0), with a shift of 1/2[1 -1 1]", "guest": "Cr on a site of Al", "series": ["Guests on sites of Al at the antiphase boundary on (1 1 0), with a shift of 1/2[1 -1 1] in B2 RuAl"], "definition": "A segregation energy is that of the cell with the guest at a site, less that with it at the reference, 11.6 Å from the fault's middle. A negative one means that the fault binds the guest. As the clean fault relaxed, its two sides moved 0.6 Å sideways from the ideal structure's.", "method": "r²SCAN, with plane waves and PAW, in a fixed periodic cell of 132 sites, in which the faults lie 23 Å apart and the guest 8.4 Å from its images. The learned potential PET-MAD, which knows no charge, relaxed 15 starts, with the guest or its neighbours pushed off each site. r²SCAN relaxed every atom, from each ideal site, keeping each start's symmetry. The plane waves faded out smoothly about a cutoff of 480 eV, with Gaussian smearing of 0.2 eV, and energies are taken to zero width. It was relaxed on 3×3×1 k-points, and its energy is on 9×8×2. The DFT code's search for lower electronic states ran on each final structure, on the coarser mesh, and included magnetic ones. PBEsol and RPBE repeated the main sites as single points on r²SCAN's structures, at 390 and 390 eV. The structures were scaled by 0.998 for PBEsol and 1.013 for RPBE, which brings the pure host to that functional's own volume. There is no spin–orbit coupling, and no vibration or temperature. Neighbours are listed out to 3.15 Å, or to 1.22 times the nearest one's distance if that is more. The ideal sites, and any forms of the potential's, were relaxed both from a moment of 3.5 μB on the guest and from none.", "known_errors": "These segregation energies haven't been checked against measurements. Wider or longer cells, or denser k-meshes, moved the energies of ten substitutional solutes in nonmagnetic elemental metals by 0.005 eV (5%) on average, and at most by 0.02. Larger cells weren't tried in compounds. A search with three times the starts and no symmetry changed one of 13 cases drawn at random, none of them an interstitial, by over 0.01 eV. That was Ni in TiN, by 0.06, which can leave its site in several directions. A metal's expansion is an estimate, corrected by the finer mesh's stress and a guessed stiffness, and can differ by 0.05 Å from its relaxed structure's.", "doubts": ["Some of these results are doubtful; see the notes after them."], "segregation_energy_on_the_site_nearest_the_fault's_middle_eV": {"r2SCAN": -0.102, "PBEsol": -0.042, "RPBE": -0.046}, "sites": [{"height_ang": -1.13, "segregation_energy_eV": {"r2SCAN": -0.102, "PBEsol": -0.042, "RPBE": -0.046}, "r2SCAN": {"without_the_guest": {"neighbours_ang": "2 Ru at 2.525, 2 Ru at 2.578, 2 Ru at 2.598, 1 Ru at 2.761, 2 Al at 2.876, 1 Al at 2.922, 1 Al at 2.974, 2 Al at 2.983"}, "neighbours_ang": "1 Ru at 2.522, 1 Ru at 2.527, 1 Ru at 2.549, 1 Ru at 2.555, 1 Ru at 2.583, 1 Ru at 2.590, 1 Ru at 2.756, 1 Al at 2.811, 1 Al at 2.820, 1 Al at 2.958, 1 Al at 2.976, 1 Al at 2.982, 1 Al at 3.025", "move_off_the_site_ang": 0.06, "moment_muB": 2.09, "segregation_on_the_coarser_mesh_eV": -0.063}}, {"height_ang": -3.19, "segregation_energy_eV": {"r2SCAN": 0.163}, "r2SCAN": {"without_the_guest": {"neighbours_ang": "2 Ru at 2.574, 4 Ru at 2.583, 2 Ru at 2.670, 1 Al at 2.922, 1 Al at 2.965, 2 Al at 2.976, 2 Al at 2.983"}, "neighbours_ang": "2 Ru at 2.538, 4 Ru at 2.585, 1 Ru at 2.719, 1 Ru at 2.726, 2 Al at 2.933, 1 Al at 2.950, 2 Al at 2.966, 1 Al at 2.984", "move_off_the_site_ang": 0.05, "moment_muB": 2.23, "segregation_on_the_coarser_mesh_eV": 0.195}}, {"height_ang": -5.28, "segregation_energy_eV": {"r2SCAN": 0.041}, "r2SCAN": {"without_the_guest": {"neighbours_ang": "4 Ru at 2.583, 4 Ru at 2.588, 1 Al at 2.965, 2 Al at 2.979, 3 Al at 2.984"}, "neighbours_ang": "2 Ru at 2.506, 4 Ru at 2.545, 2 Ru at 2.603, 2 Al at 2.963, 2 Al at 2.994, 1 Al at 3.019, 1 Al at 3.027", "move_off_the_site_ang": 0.06, "segregation_on_the_coarser_mesh_eV": 0.03}}, {"height_ang": -9.5, "segregation_energy_eV": {"r2SCAN": -0.007}, "r2SCAN": {"without_the_guest": {"neighbours_ang": "8 Ru at 2.583, 4 Al at 2.983, 2 Al at 2.987"}, "neighbours_ang": "3 Ru at 2.541, 4 Ru at 2.547, 1 Ru at 2.552, 3 Al at 2.995, 3 Al at 3.001", "move_off_the_site_ang": 0.01, "segregation_on_the_coarser_mesh_eV": -0.016}}, {"height_ang": -11.61, "role": "the reference", "stands_at_eV": 0.0, "r2SCAN": {"without_the_guest": {"neighbours_ang": "8 Ru at 2.584, 6 Al at 2.982"}, "neighbours_ang": "8 Ru at 2.546, 4 Al at 2.995, 2 Al at 2.998", "move_off_the_site_ang": 0.0}}], "relaxation_volume_at_the_reference_from_the_cell's_pressure_r2SCAN_ang3": -1.4, "clean_fault_r2SCAN": {"energy_mJ_per_m2": 610, "expansion_along_the_normal_ang": 0.17, "volume_for_each_site_ang3": 13.37}, "perfect_crystal_r2SCAN": {"space_group": "Pm-3m (221)", "unstrained_cell_to_which_the_indices_refer": {"a_ang": 2.983, "b_ang": 2.983, "c_ang": 2.983, "alpha": 90.0, "beta": 90.0, "gamma": 90.0}, "bulk_modulus_at_fixed_shape_and_sites_GPa": 220}, "structures_r2SCAN": {"about": "The atoms are those nearest the guest, in Å from it, with z along the fault's normal.", "cell_ang": [[0.0, 8.438, 0.0], [-8.95, 0.0, 0.0], [-1.492, 0.559, 23.374]], "at_a_height_of_-1.13_ang": ["Cr 0.000 0.000 0.000", "Ru 1.463 -0.051 -2.053", "Ru -1.474 -0.051 -2.052", "Ru 1.487 2.069 0.078", "Ru -1.494 2.071 0.080", "Ru 1.475 -2.118 0.107", "Ru -1.485 -2.119 0.107", "Ru -0.010 -1.635 2.219", "Al 1.477 0.447 2.349", "Al -1.497 0.447 2.348", "Al -0.007 2.062 -2.121", "Al 2.976 -0.019 -0.039", "Al -2.982 -0.017 -0.037", "Al -0.006 -2.174 -2.103", "Ru -0.011 2.563 2.183", "Ru 2.975 -1.647 2.203", "Ru -2.996 -1.647 2.203", "Al 2.987 2.052 -2.123", "Al -0.005 -0.051 -4.204", "Al -2.996 2.051 -2.122", "Al -0.004 4.208 -0.037", "Al 2.977 -2.162 -2.113", "Al -2.987 -2.162 -2.114", "Ru -0.009 0.481 4.396", "Ru 2.962 2.578 2.181", "Ru -2.986 2.577 2.182", "Al 1.469 -3.761 2.355", "Al -1.492 -3.762 2.356"], "at_the_reference": ["Cr 0.000 0.000 0.000", "Ru -1.468 -0.001 2.076", "Ru 1.468 0.001 -2.076", "Ru 1.472 -2.079 0.000", "Ru 1.471 2.079 0.001", "Ru 1.473 -0.002 2.077", "Ru -1.473 0.002 -2.077", "Ru -1.471 -2.079 -0.001", "Ru -1.472 2.079 0.000", "Al 2.993 -0.001 0.001", "Al -2.993 0.001 -0.001", "Al -0.002 -2.124 -2.115", "Al 0.002 2.124 2.115", "Al 0.001 -2.126 2.114", "Al -0.001 2.126 -2.114", "Al 2.982 2.109 -2.104", "Al -2.982 -2.109 2.104", "Al 2.985 -2.107 -2.104", "Al -2.985 2.107 2.104", "Al 0.002 0.000 4.218", "Al -0.002 0.000 -4.218", "Al 2.986 -2.109 2.104", "Al 2.987 2.107 2.105", "Al -2.987 -2.107 -2.105", "Al -2.986 2.109 -2.104", "Al 0.000 4.219 0.000"]}, "notes_on_the_results": {"doubts": ["The guest's moment differs by over 1 μB between sites, so their energies are of unlike magnetic states.", "In PBEsol the largest moments at the main sites are 0, 0.7 and 0.94 μB, unlike r²SCAN's, so its energies are of another magnetic state.", "Every method takes the structures that r²SCAN prefers. At one or more sites, PBEsol and RPBE prefer another form or spin, so from their own lowest structures their energies would differ."]}, "run_times": ["r²SCAN relaxation of the perfect crystal, in the DFT code (2 atoms): 15 s on 8 vCPUs (AMD EPYC).", "a search of a boundary's structures on the learned potential PET-MAD (22 atoms): 35 s on 16 vCPUs (Intel Xeon).", "r²SCAN relaxation of a fault, with single points of it and of the perfect crystal, in the DFT code (22 atoms): 581 s on 16 vCPUs (AMD EPYC).", "a search of a guest's sites and forms on the learned potential PET-MAD (132 atoms): 49 s on 16 vCPUs (AMD EPYC).", "r²SCAN runs of the wide cell without a guest, in the DFT code, 2 runs (132 atoms): 288 to 456 s each on 16 vCPUs (AMD EPYC).", "r²SCAN relaxation and single point of a guest at one site, in the DFT code, 5 runs (132 atoms): 763 to 6,481 s each on 32 vCPUs (AMD EPYC, Intel Xeon).", "r²SCAN relaxation and single point of a guest at one site, in the DFT code (132 atoms): 1,358 s on 16 vCPUs (AMD EPYC).", "r²SCAN relaxation and single point of a guest at one site, in the DFT code, 4 runs (132 atoms): 68 to 155 s each on one H100.", "PBEsol search for the perfect crystal's volume, in the DFT code (2 atoms): 6 s on 8 vCPUs (AMD EPYC).", "PBEsol single points on r²SCAN's structures, in the DFT code (132 atoms): 418 s on 16 vCPUs (AMD EPYC).", "PBEsol single points on r²SCAN's structures, in the DFT code (132 atoms): 946 s on 32 vCPUs (AMD EPYC).", "PBEsol single points on r²SCAN's structures, in the DFT code (132 atoms): 37 s on one H100.", "RPBE search for the perfect crystal's volume, in the DFT code (2 atoms): 9 s on 8 vCPUs (AMD EPYC).", "RPBE single points on r²SCAN's structures, in the DFT code (132 atoms): 703 s on 16 vCPUs (AMD EPYC).", "RPBE single points on r²SCAN's structures, in the DFT code (132 atoms): 800 s on 32 vCPUs (AMD EPYC).", "RPBE single points on r²SCAN's structures, in the DFT code (132 atoms): 51 s on one H100."]}